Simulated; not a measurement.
{"subject": "Diffusion of Ti in place of Al, with one Al vacancy, along the coincidence interface of Al3Sc(111) with Ta-terminated WC-type TaN(0001)", "series": ["Vacancies, alone or with a guest, diffusing along the coincidence interface of Al3Sc(111) with Ta-terminated WC-type TaN(0001), in which the moving element changes", "Diffusion of Ti in place of Al, with one Al vacancy, along interfaces of Al3Sc (L12), in which the liner or cap changes"], "method": "Plane-wave PAW r²SCAN, at a cutoff of 510 eV, with no spin–orbit coupling, zero-point energy, tunnelling or entropy. The periodic cell has 156 sites and one defect, 10.0 Å from its images. Its size is fixed, as are the atoms at its second interface, 14.3 Å away through the Al3Sc and 11.1 Å on the other side. The perfect crystal's cell has 108 sites, and meshes that are about as dense. A learned potential proposed the defect's forms and the hops between them, some of several atoms at once, from 4.5 Å into the Al3Sc, where heights are negative, to 1.0 Å beyond the interface. The guest wasn't tried on the sites of the TaN or inside that, where it may lie lower. An optimiser of ours then relaxed on r²SCAN's forces the forms that might be lowest, and the forms and saddles of the lowest routes, aiming at 0.03 eV/Å, on 4 k-points and with a Gaussian smearing of 0.25 eV. Those runs had no spin. Hops in which atoms pass from site to site in a ring round the cell, or that take an antisite about half its width from the rest of the defect, were left out. Each relaxed hop was traced from end to end, in steps that move no atom by more than about 1 Å, so a short one may have no points but its ends and its top. No frequencies were calculated. Each energy is a single point on 27 k-points, with a search for lower electronic states, extrapolated from a smearing of 0.15 eV. There the program solves a few k-points and interpolates to the rest, and the search's trials take a coarser mesh. The other methods are such single points on r²SCAN's deciding structures, on 27 k-points, scaled to their own volume of Al3Sc: PBEsol (480 eV, lengths × 0.9961) and RPBE (480 eV, lengths × 1.0128). Lengths, charges and moments are r²SCAN's. A route is a chain of hops that carries Ti on without end, at least partly along the named direction, and its migration barrier is its highest point over that defect's lowest form. A guest and its vacancy or extra atom travel together, within about half the cell's width, so routes on which they part are left out. Of the host's atoms only Al was sent from site to site, so forms and routes with antisites weren't sought, though any that turned up count. They could raise or lower the barrier. Each migration barrier counts from the lowest state in its own cell, so where the interface binds the mover it can have a higher one than the crystal and still carry more.", "known_errors": "In random cases without a gap, a second search, twice as hard and on another potential, changed the easiest direction's value by 0.03 eV on average (2% of the mean value), and by over 0.1 eV in 4 of 32, and the other direction's by 0.02 eV on average (1% of the mean value), and by over 0.1 eV in 3 of 32. In tests, mostly of metals' grain boundaries, a new search in a cell of about twice the area changed the easiest direction's value by 0.15 eV on average (8% of the mean value), and by over 0.1 eV in 7 of 12, and the other direction's by 0.13 eV on average (6% of the mean value), and by over 0.1 eV in 3 of 11. One ordered boundary or interface at 0 K isn't a real one, which is more disordered and has many routes. ", "lab_check": "This sort missed its lab check, of activation energies along wires' interfaces. Differences between liners or caps were off by 0.39 eV, or 128% of their measured size. Real liners and caps are often amorphous, and ours are crystals.", "clean_interface": {"method": "r²SCAN", "surface_cells_of_wire_and_partner": [1, 4], "angle_between_their_shortest_lattice_vectors_deg": 0.0, "wire_strain_percent": 0, "partner_principal_strains_percent": [-1.6, -1.6], "wire_thickness_A": 14.3, "partner_thickness_A": 11.1, "wire_atoms_in_a_full_layer": 12, "wire_atoms_added_at_the_interface": 0, "wires_outer_layers": [{"atoms": 12, "spacing_from_the_partners_first_layer_A": 2.37}], "pairs_across_the_interface": {"Al-N": {"shortest_A": 3.78}, "Al-Ta": {"shortest_A": 2.82, "within_3.49_A": {"pairs_per_nm2": 31.1, "mean_A": 2.85}}, "Sc-N": {"shortest_A": 4.02}, "Sc-Ta": {"shortest_A": 3.06, "within_4.08_A": {"pairs_per_nm2": 10.4, "mean_A": 3.06}}}, "work_of_separation_J_m2": 4.36, "work_of_parting_one_layer_within_the_wire_J_m2": 2.73, "found_by": "learned potentials' searches over translations and the number of the wire's formula units, with the lowest forms relaxed in r²SCAN. The orientation and termination were chosen, and the interface was kept sharp."}, "doubts": ["Some of these results are doubtful; see the notes after them."], "in_the_perfect_crystal": [{"defect": "Ti in place of Al, with one Al vacancy", "searched": {"PET-MAD": {"starts": 30, "forms": 10, "paths": 22}, "r²SCAN": {"forms": 9, "paths": 6, "further_tops_looked_at": 1}}, "forms": [{"form": "A", "Ti": {"neighbours_A": {"Al": [2.83, 2.83, 2.83, 2.83, 2.84, 2.84, 2.85, 2.85], "Sc": [2.92, 2.92, 2.96, 2.96]}, "next_atom_beyond_those_A": 4.05, "Voronoi_volume_A3": 16.7, "from_the_nearest_Al_site_A": 0.02, "Bader_charge_e": 0.72, "moment_muB": 1.22}, "emptiest_Al_site_before_it_was_emptied": {"neighbours_A": {"Sc": [2.89, 2.89, 2.89, 2.89], "Al": [2.89, 2.89, 2.89, 2.89, 2.89, 2.89, 2.89, 2.89]}, "next_atom_beyond_those_A": 4.09, "Voronoi_volume_A3": 17.1}, "nearest_atom_to_that_site_now_A": 2.86, "Ti_to_that_A": 4.07, "over_the_lowest_form_eV": {"r²SCAN": 0.0}}, {"form": "B", "Ti": {"neighbours_A": {"Al": [2.83, 2.83, 2.84, 2.84, 2.84, 2.84, 2.85, 2.85], "Sc": [2.95, 2.95, 2.95, 2.95]}, "next_atom_beyond_those_A": 4.07, "Voronoi_volume_A3": 16.8, "from_the_nearest_Al_site_A": 0.01, "Bader_charge_e": 0.71, "moment_muB": 1.24}, "emptiest_Al_site_before_it_was_emptied": {"neighbours_A": {"Sc": [2.89, 2.89, 2.89, 2.89], "Al": [2.89, 2.89, 2.89, 2.89, 2.89, 2.89, 2.89, 2.89]}, "next_atom_beyond_those_A": 4.09, "Voronoi_volume_A3": 17.1}, "nearest_atom_to_that_site_now_A": 2.85, "Ti_to_that_A": 7.64, "over_the_lowest_form_eV": {"r²SCAN": 0.08}}, {"form": "C", "Ti": {"neighbours_A": {"Al": [2.83, 2.83, 2.83, 2.84, 2.84, 2.84, 2.84, 2.84], "Sc": [2.95, 2.95, 2.95, 2.96]}, "next_atom_beyond_those_A": 4.08, "Voronoi_volume_A3": 16.8, "from_the_nearest_Al_site_A": 0.0, "Bader_charge_e": 0.72, "moment_muB": 1.23}, "emptiest_Al_site_before_it_was_emptied": {"neighbours_A": {"Sc": [2.89, 2.89, 2.89, 2.89], "Al": [2.89, 2.89, 2.89, 2.89, 2.89, 2.89, 2.89, 2.89]}, "next_atom_beyond_those_A": 4.09, "Voronoi_volume_A3": 17.1}, "nearest_atom_to_that_site_now_A": 2.86, "Ti_to_that_A": 7.64, "over_the_lowest_form_eV": {"r²SCAN": 0.09}}, {"form": "D", "Ti": {"neighbours_A": {"Al": [2.82, 2.83, 2.83, 2.83, 2.84, 2.85, 2.85, 2.86], "Sc": [2.95, 2.95, 2.95, 2.95]}, "next_atom_beyond_those_A": 4.06, "Voronoi_volume_A3": 16.8, "from_the_nearest_Al_site_A": 0.01, "Bader_charge_e": 0.71, "moment_muB": 1.25}, "emptiest_Al_site_before_it_was_emptied": {"neighbours_A": {"Sc": [2.89, 2.89, 2.89, 2.89], "Al": [2.89, 2.89, 2.89, 2.89, 2.89, 2.89, 2.89, 2.89]}, "next_atom_beyond_those_A": 4.09, "Voronoi_volume_A3": 17.1}, "nearest_atom_to_that_site_now_A": 2.85, "Ti_to_that_A": 5.01, "over_the_lowest_form_eV": {"r²SCAN": 0.14}}, {"form": "E", "Ti": {"neighbours_A": {"Al": [2.8, 2.8, 2.84, 2.86, 2.9, 2.9, 2.92], "Sc": [2.93, 2.93, 2.97, 2.98]}, "next_atom_beyond_those_A": 3.9, "Voronoi_volume_A3": 18.7, "from_the_nearest_Al_site_A": 0.13, "Bader_charge_e": 0.68, "moment_muB": 1.36}, "emptiest_Al_site_before_it_was_emptied": {"neighbours_A": {"Sc": [2.89, 2.89, 2.89, 2.89], "Al": [2.89, 2.89, 2.89, 2.89, 2.89, 2.89, 2.89, 2.89]}, "next_atom_beyond_those_A": 4.09, "Voronoi_volume_A3": 17.1}, "nearest_atom_to_that_site_now_A": 2.77, "Ti_to_that_A": 2.77, "over_the_lowest_form_eV": {"r²SCAN": 0.35}}], "main_hops": [{"hop": 1, "between_forms": ["E", "E"], "atoms_that_move_A": [["Ti", 2.65]], "Ti_at_the_top": {"neighbours_A": {"Al": [2.6, 2.6, 3.0, 3.0, 3.22, 3.22], "Sc": [2.77, 2.77]}, "next_atom_beyond_those_A": 3.73, "Voronoi_volume_A3": 21.6, "Bader_charge_e": 0.59, "moment_muB": 1.13}, "top_over_its_two_ends_eV": {"r²SCAN": [0.62, 0.62]}, "top_over_the_lowest_form_eV": {"r²SCAN": 0.97}}, {"hop": 2, "between_forms": ["one that isn't listed", "B"], "atoms_that_move_A": [["Al", 2.83]], "Al_at_the_top": {"neighbours_A": {"Al": [2.54, 2.54, 2.94, 2.95], "Sc": [2.78, 2.78]}, "next_atom_beyond_those_A": 3.43, "Voronoi_volume_A3": 21.6, "Bader_charge_e": -0.73, "moment_muB": 0.0}, "top_over_the_lowest_form_eV": {"r²SCAN": 1.08}}, {"hop": 3, "between_forms": ["A", "E"], "atoms_that_move_A": [["Al", 2.8]], "Al_at_the_top": {"neighbours_A": {"Al": [2.58, 2.58, 3.01, 3.09, 3.22], "Sc": [2.74, 2.74], "Ti": [3.22]}, "next_atom_beyond_those_A": 3.62, "Voronoi_volume_A3": 21.5, "Bader_charge_e": -0.71, "moment_muB": 0.01}, "top_over_its_two_ends_eV": {"r²SCAN": [1.12, 0.77]}, "top_over_the_lowest_form_eV": {"r²SCAN": 1.12}}, {"hop": 4, "between_forms": ["A", "D"], "atoms_that_move_A": [["Al", 2.87]], "Al_at_the_top": {"neighbours_A": {"Al": [2.53, 2.55, 2.89, 2.91], "Sc": [2.79, 2.79]}, "next_atom_beyond_those_A": 3.51, "Voronoi_volume_A3": 21.6, "Bader_charge_e": -0.72, "moment_muB": 0.0}, "top_over_its_two_ends_eV": {"r²SCAN": [1.13, 1.0]}, "top_over_the_lowest_form_eV": {"r²SCAN": 1.13}}, {"hop": 5, "between_forms": ["B", "D"], "atoms_that_move_A": [["Al", 2.83]], "Al_at_the_top": {"neighbours_A": {"Al": [2.54, 2.54, 2.93, 2.94], "Sc": [2.78, 2.78]}, "next_atom_beyond_those_A": 3.45, "Voronoi_volume_A3": 21.6, "Bader_charge_e": -0.72, "moment_muB": 0.0}, "top_over_its_two_ends_eV": {"r²SCAN": [1.08, 1.02]}, "top_over_the_lowest_form_eV": {"r²SCAN": 1.16}}], "lowest_route_in_any_direction": {"hops_in_a_repeat": 18, "repeat_A": 4.09, "highest_hop": 5, "migration_barrier_eV": {"r²SCAN": 1.16, "PBEsol": 1.09, "RPBE": 1.01}}}], "at_the_interface": [{"defect": "Ti in place of Al, with one Al vacancy", "searched": {"PET-MAD": {"starts": 84, "forms": 52, "paths": 99}, "r²SCAN": {"forms": 19, "paths": 13, "further_tops_looked_at": 4}}, "forms": [{"form": "A", "Ti": {"height_A": -1.11, "neighbours_A": {"Al": [2.81, 2.83, 2.9, 2.92, 3.0, 3.01], "Ta": [2.83, 2.86, 2.86], "Sc": [2.9, 2.96, 2.99]}, "next_atom_beyond_those_A": 3.77, "Voronoi_volume_A3": 17.3, "from_the_nearest_Al_site_A": 0.03, "moment_muB": 0.46}, "emptiest_Al_site_before_it_was_emptied": {"height_A": -3.64, "neighbours_A": {"Sc": [2.84, 2.88, 2.89, 2.89], "Al": [2.86, 2.86, 2.89, 2.89, 2.92, 2.92, 3.02, 3.02]}, "next_atom_beyond_those_A": 4.08, "Voronoi_volume_A3": 17.3}, "nearest_atom_to_that_site_now_A": 2.75, "Ti_to_that_A": 4.15, "over_the_lowest_form_eV": {"r²SCAN": 0.0}}, {"form": "B", "Ti": {"height_A": -1.11, "neighbours_A": {"Al": [2.81, 2.83, 2.9, 2.92, 3.0, 3.01], "Ta": [2.83, 2.85, 2.86], "Sc": [2.9, 2.96, 2.99]}, "next_atom_beyond_those_A": 3.77, "Voronoi_volume_A3": 17.3, "from_the_nearest_Al_site_A": 0.03, "moment_muB": 0.47}, "emptiest_Al_site_before_it_was_emptied": {"height_A": -3.64, "neighbours_A": {"Sc": [2.84, 2.88, 2.89, 2.89], "Al": [2.86, 2.86, 2.89, 2.89, 2.92, 2.92, 3.02, 3.02]}, "next_atom_beyond_those_A": 4.08, "Voronoi_volume_A3": 17.3}, "nearest_atom_to_that_site_now_A": 2.75, "Ti_to_that_A": 4.16, "over_the_lowest_form_eV": {"r²SCAN": 0.0}}, {"form": "C", "Ti": {"height_A": -3.6, "neighbours_A": {"Al": [2.8, 2.81, 2.88, 2.9, 2.92, 2.92, 2.94, 2.95], "Sc": [2.9, 2.93, 2.94, 2.96]}, "next_atom_beyond_those_A": 4.06, "Voronoi_volume_A3": 17.3, "from_the_nearest_Al_site_A": 0.1, "moment_muB": 1.3}, "emptiest_Al_site_before_it_was_emptied": {"height_A": -3.64, "neighbours_A": {"Sc": [2.84, 2.88, 2.89, 2.89], "Al": [2.86, 2.86, 2.89, 2.89, 2.92, 2.92, 3.02, 3.02]}, "next_atom_beyond_those_A": 4.08, "Voronoi_volume_A3": 17.3}, "nearest_atom_to_that_site_now_A": 2.79, "Ti_to_that_A": 4.97, "over_the_lowest_form_eV": {"r²SCAN": 0.45}}, {"form": "D", "Ti": {"height_A": -3.52, "neighbours_A": {"Al": [2.72, 2.82, 2.89, 2.96, 3.04, 3.08, 3.15], "Sc": [2.9, 2.92, 2.98, 3.0]}, "next_atom_beyond_those_A": 3.82, "Voronoi_volume_A3": 19.9, "from_the_nearest_Al_site_A": 0.38, "moment_muB": 1.15}, "emptiest_Al_site_before_it_was_emptied": {"height_A": -3.64, "neighbours_A": {"Sc": [2.84, 2.88, 2.89, 2.89], "Al": [2.86, 2.86, 2.89, 2.89, 2.92, 2.92, 3.02, 3.02]}, "next_atom_beyond_those_A": 4.08, "Voronoi_volume_A3": 17.3}, "nearest_atom_to_that_site_now_A": 2.51, "Ti_to_that_A": 2.51, "over_the_lowest_form_eV": {"r²SCAN": 0.45}}, {"form": "E", "Ti": {"height_A": -3.63, "neighbours_A": {"Al": [2.82, 2.83, 2.87, 2.89, 2.91, 2.94, 2.95], "Sc": [2.9, 2.93, 2.93, 2.94]}, "next_atom_beyond_those_A": 4.07, "Voronoi_volume_A3": 18.6, "from_the_nearest_Al_site_A": 0.06, "moment_muB": 1.45}, "emptiest_Al_site_before_it_was_emptied": {"height_A": -3.64, "neighbours_A": {"Sc": [2.84, 2.88, 2.89, 2.89], "Al": [2.86, 2.86, 2.89, 2.89, 2.92, 2.92, 3.02, 3.02]}, "next_atom_beyond_those_A": 4.08, "Voronoi_volume_A3": 17.3}, "nearest_atom_to_that_site_now_A": 2.79, "Ti_to_that_A": 2.97, "over_the_lowest_form_eV": {"r²SCAN": 0.6}}, {"form": "F", "Ti": {"height_A": -3.63, "neighbours_A": {"Al": [2.82, 2.83, 2.86, 2.89, 2.92, 2.94, 2.95], "Sc": [2.9, 2.92, 2.93, 2.94]}, "next_atom_beyond_those_A": 4.07, "Voronoi_volume_A3": 18.6, "from_the_nearest_Al_site_A": 0.06, "moment_muB": 1.44}, "emptiest_Al_site_before_it_was_emptied": {"height_A": -3.64, "neighbours_A": {"Sc": [2.84, 2.88, 2.89, 2.89], "Al": [2.86, 2.86, 2.89, 2.89, 2.92, 2.92, 3.02, 3.02]}, "next_atom_beyond_those_A": 4.08, "Voronoi_volume_A3": 17.3}, "nearest_atom_to_that_site_now_A": 2.79, "Ti_to_that_A": 2.97, "over_the_lowest_form_eV": {"r²SCAN": 0.6}}], "main_hops": [{"hop": 1, "between_forms": ["F", "E"], "atoms_that_move_A": [["Ti", 3.03]], "Ti_at_the_top": {"height_A": -4.06, "neighbours_A": {"Al": [2.56, 2.57, 2.77, 2.78], "Sc": [2.82, 2.92]}, "next_atom_beyond_those_A": 3.59, "Voronoi_volume_A3": 21.9, "moment_muB": 1.21}, "top_over_its_two_ends_eV": {"r²SCAN": [0.62, 0.62]}, "top_over_the_lowest_form_eV": {"r²SCAN": 1.21}}, {"hop": 2, "between_forms": ["one that isn't listed", "one that isn't listed"], "atoms_that_move_A": [["Al", 3.02]], "Al_at_the_top": {"height_A": -4.08, "neighbours_A": {"Al": [2.52, 2.54, 2.82, 2.83], "Sc": [2.79, 2.79]}, "next_atom_beyond_those_A": 3.58, "Voronoi_volume_A3": 21.6, "moment_muB": -0.0}, "top_over_the_lowest_form_eV": {"r²SCAN": 1.5}}, {"hop": 3, "between_forms": ["one that isn't listed", "one that isn't listed"], "atoms_that_move_A": [["Al", 3.02]], "Al_at_the_top": {"height_A": -4.08, "neighbours_A": {"Al": [2.52, 2.54, 2.82, 2.82], "Sc": [2.79, 2.79]}, "next_atom_beyond_those_A": 3.57, "Voronoi_volume_A3": 21.6, "moment_muB": -0.0}, "top_over_the_lowest_form_eV": {"r²SCAN": 1.5}}, {"hop": 4, "between_forms": ["C", "D"], "atoms_that_move_A": [["Al", 3.03]], "Al_at_the_top": {"height_A": -4.08, "neighbours_A": {"Al": [2.52, 2.57, 2.81, 2.87], "Sc": [2.77, 2.83]}, "next_atom_beyond_those_A": 3.52, "Voronoi_volume_A3": 21.6, "moment_muB": -0.0}, "top_over_its_two_ends_eV": {"r²SCAN": [1.11, 1.11]}, "top_over_the_lowest_form_eV": {"r²SCAN": 1.56}}, {"hop": 5, "between_forms": ["one that isn't listed", "one that isn't listed"], "atoms_that_move_A": [["Al", 3.03]], "Al_at_the_top": {"height_A": -4.08, "neighbours_A": {"Al": [2.52, 2.57, 2.81, 2.87], "Sc": [2.77, 2.83]}, "next_atom_beyond_those_A": 3.52, "Voronoi_volume_A3": 21.6, "moment_muB": -0.0}, "top_over_the_lowest_form_eV": {"r²SCAN": 1.56}}], "lowest_route_along_[10-1]": {"hops_in_a_repeat": 14, "repeat_A": {"[10-1]": 5.78, "[-12-1]": 0.0}, "highest_hop": 5, "migration_barrier_eV": {"r²SCAN": 1.56, "PBEsol": 1.7, "RPBE": 1.49}}, "lowest_route_along_[-12-1]": {"hops_in_a_repeat": 14, "repeat_A": {"[10-1]": 2.89, "[-12-1]": 5.01}, "highest_hop": 5, "migration_barrier_eV": {"r²SCAN": 1.56, "PBEsol": 1.7, "RPBE": 1.49}}}], "result": {"in the perfect crystal": {"migration_barrier_eV": {"r²SCAN": 1.16, "PBEsol": 1.09, "RPBE": 1.01}}, "along [10-1]": {"migration_barrier_eV": {"r²SCAN": 1.56, "PBEsol": 1.7, "RPBE": 1.49}}, "along [-12-1]": {"migration_barrier_eV": {"r²SCAN": 1.56, "PBEsol": 1.7, "RPBE": 1.49}}, "segregation_energy_eV_negative_if_bound": {"r²SCAN": 0.26, "PBEsol": 0.12, "RPBE": 0.23}, "easiest_top_over_the_lowest_state_in_the_perfect_crystal_eV": {"r²SCAN": 1.82, "PBEsol": 1.82, "RPBE": 1.71}, "easiest_direction_less_the_perfect_crystal_eV": {"r²SCAN": 0.4, "PBEsol": 0.6, "RPBE": 0.47}, "agreement": "The methods agree on the sign. In r²SCAN, PBEsol and RPBE the migration barrier is higher along the interface. They span 0.20 eV, or 33% of the largest.", "with_the_segregation_energy_counted": {"about": "That difference plus the segregation energy is the change in the activation energy of the flux that this defect carries, while it's dilute and in equilibrium with the perfect crystal. A strongly bound one soon fills its sites, and then gains less. Another defect may carry more.", "easiest_direction_less_the_perfect_crystal_eV": {"r²SCAN": 0.67, "PBEsol": 0.72, "RPBE": 0.7}, "agreement": "The methods agree on the sign. In r²SCAN, PBEsol and RPBE that flux has a higher activation energy along the interface. They span 0.05 eV, or 7% of the largest."}, "log10_rates": {"about": "The common logarithm of (kT/h) exp(−E/kT), per second, with that migration barrier as E. The prefactor is assumed, and entropies and correlation are left out, so it may be off by a few powers of ten. It's for a defect that is already there.", "at_100_C": {"easiest direction": {"r²SCAN": -8.2, "PBEsol": -10.1, "RPBE": -7.2, "spread": 2.9}, "perfect crystal": {"r²SCAN": -2.8, "PBEsol": -1.8, "RPBE": -0.8, "spread": 2.0}}, "at_400_C": {"easiest direction": {"r²SCAN": 1.5, "PBEsol": 0.4, "RPBE": 2.0, "spread": 1.6}, "perfect crystal": {"r²SCAN": 4.5, "PBEsol": 5.0, "RPBE": 5.6, "spread": 1.1}}}}, "structures": {"of": "Ti in place of Al, with one Al vacancy, at the interface, relaxed in r²SCAN", "cell_A": [[8.6688, 5.0049, 0.0], [-8.6688, 5.0049, 0.0], [-2.8896, 1.6683, 25.4146]], "interface_at_z_A": 12.71, "symbols": "Sc N N N N Ta Ta Ta Ta Sc N N N N Ta Ta Ta Ta Sc N N N N Ta Ta Ta Ta Al Al Al Al Al Al Al Al Al Sc Sc Sc Sc Sc Ta Ta Ta Ta N N N N Ta Ta Ta Ta N N N N Ta Ta Ta Ta Sc Sc Sc Sc Sc Ta Ta Ta Ta N N N N Ta Ta Ta Ta N N N N Ta Ta Ta Ta Sc Sc Sc Sc Sc Ta Ta Ta Ta N N N N Ta Ta Ta Ta N N N N Ta Ta Ta Ta Al Al Al Al Al Al Al Al Al Al Al Al Al Al Al Al Al Al Al Al Al Al Al Al Al Al Al Al Al Al Al Al Al Al Al Al Al Al Al Al Al Al Al Ti", "lowest_form_A": [[1.45, 2.5, 25.11], [1.45, 2.5, 21.14], [-2.9, 5.01, 21.14], [-1.44, 2.5, 21.14], [0.01, 5.01, 21.14], [-0.0, 3.34, 22.6], [-4.33, 5.84, 22.64], [-2.89, 3.34, 22.6], [-1.44, 5.84, 22.6], [-1.44, 7.51, 25.11], [-1.44, 7.51, 21.14], [-5.78, 10.02, 21.14], [-4.33, 7.5, 21.14], [-2.88, 10.02, 21.14], [-2.89, 8.35, 22.6], [-7.22, 10.85, 22.64], [-5.78, 8.35, 22.6], [-4.33, 10.84, 22.6], [4.34, 7.51, 25.11], [4.34, 7.51, 21.14], [-0.0, 10.02, 21.14], [1.45, 7.5, 21.14], [2.9, 10.02, 21.14], [2.89, 8.35, 22.6], [-1.44, 10.85, 22.64], [0.0, 8.35, 22.6], [1.45, 10.84, 22.6], [-2.83, 4.97, 24.92], [-1.44, 2.57, 24.92], [-0.06, 4.97, 24.92], [-5.72, 9.98, 24.92], [-4.33, 7.58, 24.92], [-2.94, 9.98, 24.92], [0.06, 9.98, 24.92], [1.45, 7.58, 24.92], [2.84, 9.98, 24.92], [-1.45, 4.18, 1.96], [1.43, 2.52, 4.33], [4.31, 0.84, 6.7], [-1.42, 4.19, 9.09], [1.46, 2.5, 11.35], [-0.01, 3.34, 13.9], [-4.35, 5.85, 13.86], [-2.88, 3.33, 13.9], [-1.43, 5.84, 13.91], [1.44, 2.5, 15.37], [-2.89, 5.01, 15.36], [-1.44, 2.49, 15.36], [0.01, 5.01, 15.36], [0.0, 3.34, 16.8], [-4.33, 5.84, 16.8], [-2.88, 3.34, 16.8], [-1.44, 5.84, 16.8], [1.45, 2.5, 18.25], [-2.89, 5.01, 18.25], [-1.44, 2.5, 18.25], [0.01, 5.01, 18.25], [0.0, 3.34, 19.7], [-4.33, 5.84, 19.71], [-2.89, 3.34, 19.7], [-1.44, 5.84, 19.7], [-4.34, 9.18, 1.95], [-1.46, 7.52, 4.34], [1.43, 5.86, 6.72], [-4.35, 9.2, 9.1], [-1.36, 7.49, 11.3], [-2.88, 8.32, 13.9], [-7.21, 10.85, 13.83], [-5.78, 8.34, 13.91], [-4.32, 10.83, 13.92], [-1.44, 7.51, 15.38], [-5.78, 10.01, 15.36], [-4.33, 7.51, 15.37], [-2.88, 10.01, 15.36], [-2.88, 8.34, 16.8], [-7.22, 10.84, 16.79], [-5.78, 8.34, 16.8], [-4.33, 10.84, 16.8], [-1.44, 7.51, 18.25], [-5.78, 10.01, 18.25], [-4.33, 7.51, 18.25], [-2.88, 10.01, 18.25], [-2.89, 8.34, 19.7], [-7.22, 10.85, 19.71], [-5.78, 8.34, 19.7], [-4.33, 10.85, 19.7], [1.44, 9.19, 1.95], [4.31, 7.53, 4.34], [7.21, 5.87, 6.71], [1.42, 9.19, 9.1], [4.34, 7.47, 11.36], [2.92, 8.35, 13.91], [-1.44, 10.83, 13.83], [0.02, 8.34, 13.92], [1.45, 10.85, 13.92], [4.34, 7.51, 15.38], [0.0, 10.01, 15.36], [1.46, 7.5, 15.36], [2.9, 10.02, 15.37], [2.9, 8.34, 16.8], [-1.44, 10.84, 16.79], [0.0, 8.34, 16.8], [1.45, 10.85, 16.8], [4.34, 7.51, 18.25], [0.0, 10.01, 18.25], [1.45, 7.51, 18.25], [2.9, 10.01, 18.25], [2.89, 8.34, 19.7], [-1.44, 10.85, 19.71], [0.0, 8.34, 19.7], [1.45, 10.85, 19.7], [2.86, 1.69, 1.98], [1.44, 4.16, 1.98], [0.01, 1.69, 1.99], [-2.89, 5.02, 4.37], [-1.46, 2.52, 4.35], [-0.01, 5.02, 4.35], [-0.01, 3.38, 6.72], [1.43, 0.85, 6.72], [2.88, 3.36, 6.71], [2.91, 1.68, 9.06], [1.45, 4.24, 9.09], [-0.02, 1.67, 9.07], [-1.45, 2.54, 11.56], [-0.02, 4.97, 11.57], [-0.03, 6.69, 1.99], [-1.45, 9.16, 1.99], [-2.88, 6.69, 1.99], [-5.78, 10.02, 4.35], [-4.35, 7.53, 4.35], [-2.91, 10.03, 4.35], [-2.92, 8.36, 6.71], [-1.46, 5.88, 6.73], [-0.04, 8.34, 6.75], [-1.47, 9.22, 9.04], [-2.94, 6.66, 9.09], [-5.74, 9.98, 11.57], [-4.31, 7.51, 11.57], [-2.9, 9.98, 11.57], [5.75, 6.7, 1.98], [4.32, 9.16, 1.98], [2.9, 6.69, 1.99], [-0.0, 10.02, 4.37], [1.43, 7.52, 4.36], [2.87, 10.02, 4.35], [2.85, 8.35, 6.74], [4.31, 5.85, 6.71], [5.76, 8.36, 6.73], [5.78, 6.67, 9.06], [4.33, 9.23, 9.11], [2.82, 6.67, 9.09], [0.05, 9.99, 11.56], [1.5, 7.56, 11.6], [2.92, 10.01, 11.57], [-2.83, 5.01, 11.59]], "top_of_the_easiest_route_A": [[1.45, 2.5, 25.11], [1.45, 2.5, 21.14], [-2.9, 5.01, 21.14], [-1.44, 2.5, 21.14], [0.01, 5.01, 21.14], [-0.0, 3.34, 22.6], [-4.33, 5.84, 22.64], [-2.89, 3.34, 22.6], [-1.44, 5.84, 22.6], [-1.44, 7.51, 25.11], [-1.44, 7.51, 21.14], [-5.78, 10.02, 21.14], [-4.33, 7.5, 21.14], [-2.88, 10.02, 21.14], [-2.89, 8.35, 22.6], [-7.22, 10.85, 22.64], [-5.78, 8.35, 22.6], [-4.33, 10.84, 22.6], [4.34, 7.51, 25.11], [4.34, 7.51, 21.14], [-0.0, 10.02, 21.14], [1.45, 7.5, 21.14], [2.9, 10.02, 21.14], [2.89, 8.35, 22.6], [-1.44, 10.85, 22.64], [0.0, 8.35, 22.6], [1.45, 10.84, 22.6], [-2.83, 4.97, 24.92], [-1.44, 2.57, 24.92], [-0.06, 4.97, 24.92], [-5.72, 9.98, 24.92], [-4.33, 7.58, 24.92], [-2.94, 9.98, 24.92], [0.06, 9.98, 24.92], [1.45, 7.58, 24.92], [2.84, 9.98, 24.92], [-1.42, 4.16, 1.94], [1.46, 2.48, 4.33], [4.43, 0.8, 6.66], [-1.43, 4.22, 9.08], [1.48, 2.48, 11.37], [-0.01, 3.35, 13.92], [-4.34, 5.85, 13.85], [-2.89, 3.35, 13.91], [-1.45, 5.85, 13.92], [1.44, 2.51, 15.38], [-2.9, 5.02, 15.36], [-1.45, 2.51, 15.36], [-0.0, 5.02, 15.36], [-0.0, 3.34, 16.8], [-4.34, 5.85, 16.8], [-2.89, 3.34, 16.8], [-1.45, 5.85, 16.8], [1.44, 2.51, 18.26], [-2.89, 5.01, 18.25], [-1.45, 2.51, 18.25], [0.0, 5.01, 18.25], [-0.0, 3.34, 19.7], [-4.34, 5.84, 19.71], [-2.89, 3.34, 19.7], [-1.44, 5.84, 19.7], [-4.32, 9.17, 1.94], [-1.42, 7.49, 4.3], [1.51, 5.8, 6.69], [-4.26, 9.24, 9.09], [-1.45, 7.5, 11.34], [-2.9, 8.35, 13.92], [-7.24, 10.86, 13.84], [-5.79, 8.36, 13.93], [-4.34, 10.86, 13.92], [-1.45, 7.52, 15.38], [-5.79, 10.03, 15.37], [-4.34, 7.51, 15.37], [-2.89, 10.02, 15.36], [-2.89, 8.35, 16.81], [-7.23, 10.85, 16.8], [-5.78, 8.35, 16.81], [-4.34, 10.85, 16.8], [-1.45, 7.51, 18.26], [-5.78, 10.02, 18.25], [-4.34, 7.51, 18.26], [-2.89, 10.02, 18.25], [-2.89, 8.35, 19.7], [-7.22, 10.85, 19.71], [-5.78, 8.35, 19.7], [-4.34, 10.85, 19.7], [1.46, 9.17, 1.95], [4.36, 7.5, 4.32], [7.26, 5.76, 6.73], [1.42, 9.12, 9.11], [4.36, 7.5, 11.35], [2.89, 8.36, 13.91], [-1.45, 10.86, 13.84], [-0.01, 8.35, 13.93], [1.44, 10.85, 13.92], [4.33, 7.52, 15.38], [-0.01, 10.02, 15.37], [1.44, 7.51, 15.36], [2.89, 10.02, 15.37], [2.89, 8.35, 16.8], [-1.45, 10.85, 16.8], [-0.0, 8.35, 16.8], [1.44, 10.85, 16.8], [4.33, 7.52, 18.26], [-0.0, 10.02, 18.25], [1.44, 7.51, 18.25], [2.89, 10.02, 18.25], [2.89, 8.35, 19.7], [-1.44, 10.85, 19.71], [0.0, 8.35, 19.7], [1.44, 10.85, 19.7], [2.87, 1.67, 1.97], [1.46, 4.14, 1.98], [0.03, 1.67, 1.98], [-2.84, 4.98, 4.32], [-1.42, 2.48, 4.35], [0.03, 4.98, 4.34], [0.02, 3.3, 6.7], [1.51, 0.83, 6.8], [2.91, 3.26, 6.77], [1.53, 4.04, 9.02], [0.07, 1.66, 9.07], [-2.88, 4.98, 11.57], [-1.43, 2.54, 11.57], [-0.04, 4.97, 11.59], [-0.01, 6.68, 1.97], [-1.43, 9.14, 1.97], [-2.85, 6.68, 1.97], [-5.73, 9.97, 4.35], [-4.33, 7.47, 4.29], [-2.85, 10.02, 4.3], [-3.05, 8.41, 6.5], [-1.37, 5.8, 6.66], [0.09, 8.31, 6.65], [0.27, 6.49, 9.2], [-1.85, 7.83, 8.63], [-5.75, 10.01, 11.58], [-4.34, 7.61, 11.6], [-2.9, 10.01, 11.6], [5.77, 6.68, 1.97], [4.35, 9.14, 1.97], [2.93, 6.68, 1.97], [0.04, 9.98, 4.36], [1.48, 7.48, 4.33], [2.9, 9.99, 4.34], [2.91, 8.34, 6.69], [4.37, 5.85, 6.71], [5.84, 8.31, 6.7], [5.9, 6.66, 9.1], [4.36, 9.07, 8.98], [2.96, 6.66, 9.04], [0.04, 10.02, 11.6], [1.45, 7.55, 11.6], [2.84, 10.01, 11.58], [3.31, 1.54, 9.2]]}, "notes_on_the_results": {"doubts": ["For Ti in place of Al, with one Al vacancy, at the interface: the final single point at its highest point along [10-1] is magnetic, which lowers it by 0.16 eV in r²SCAN, and it wasn't relaxed in that state.", "For Ti in place of Al, with one Al vacancy, at the interface: the final single point at its highest point along [-12-1] is magnetic, which lowers it by 0.16 eV in r²SCAN, and it wasn't relaxed in that state.", "For Ti in place of Al, with one Al vacancy, in the perfect crystal: the final single point at its lowest form is magnetic, which lowers it by 0.17 eV in r²SCAN, and it wasn't relaxed in that state.", "For Ti in place of Al, with one Al vacancy, in the perfect crystal: the final single point at its highest point in any direction is magnetic, which lowers it by 0.17 eV in r²SCAN, and it wasn't relaxed in that state."]}, "run_times": ["search for forms and paths on the learned potential PET-MAD (155 atoms): 762 s on 16 vCPUs (AMD EPYC).", "r²SCAN relaxations of forms, paths and saddles in the DFT code, 11 runs (155 atoms): 18 to 143 s each on one H100.", "force constants on the learned potential PET-MAD, from which DFT's optimiser starts, 9 runs (155 atoms): 66 to 378 s each on 8 vCPUs (AMD EPYC, Intel Xeon).", "search for forms and paths on the learned potential PET-MAD, 11 runs (107 to 155 atoms): 3 to 332 s each on 8 vCPUs (AMD EPYC, Intel Xeon).", "r²SCAN single point, with a search for lower electronic states, in the DFT code, 12 runs (155 to 156 atoms): 46 to 80 s each on one H100.", "PBEsol stresses of the perfect crystal, for its lattice, in the DFT code (4 atoms): 5 s on 16 vCPUs (AMD EPYC).", "PBEsol single point, with a search for lower electronic states, in the DFT code, 4 runs (155 atoms): 28 to 32 s each on one H100.", "RPBE stresses of the perfect crystal, for its lattice, in the DFT code (4 atoms): 5 s on 16 vCPUs (AMD EPYC).", "RPBE single point, with a search for lower electronic states, in the DFT code, 5 runs (155 to 156 atoms): 31 to 37 s each on one H100.", "PBEsol single point, with a search for lower electronic states, in the DFT code (156 atoms): 24 s on one H200.", "r²SCAN relaxations of forms, paths and saddles in the DFT code, 13 runs (107 atoms): 157 to 473 s each on 8 vCPUs (AMD EPYC 9755).", "r²SCAN single point, with a search for lower electronic states, in the DFT code, 11 runs (107 to 108 atoms): 396 to 902 s each on 8 vCPUs (AMD EPYC, AMD EPYC 9755).", "PBEsol single point, with a search for lower electronic states, in the DFT code, 4 runs (107 to 108 atoms): 115 to 545 s each on 8 vCPUs (AMD EPYC, AMD EPYC 9755).", "RPBE single point, with a search for lower electronic states, in the DFT code, 4 runs (107 to 108 atoms): 118 to 590 s each on 8 vCPUs (AMD EPYC, AMD EPYC 9755)."]}